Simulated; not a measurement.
{"title": "Ordered monolayers of R–SH (R = dodecyl) on bare Co(0001)", "method": "Plane-wave PAW DFT in VASP 6.6.1, at 0 K with no vibrations. rev-vdW-DF2 relaxed the structures, and r²SCAN+rVV10, optB88-vdW and BEEF-vdW are single points on those. The three vdW-DFs use VASP's recommended PAW datasets at 500 eV, and r²SCAN+rVV10 harder ones at 600 eV. The single points have real-space projectors, a dipole correction and on a metal a finer mesh of k-points than the relaxations. Smearing is Gaussian, of 0.15 eV on a metal and otherwise 0.03, and energies are extrapolated to none. At each density, rigid molecules with extended chains were packed from random starts, the learned potential PET-MAD-S with D3 relaxed and varied the best of those, and DFT relaxed the lowest few. The free molecule is the lowest of up to four conformers, with its chain extended. The face is a ferromagnet, with collinear spins.", "known_errors": "This kind of calculation missed our marks against measured monolayers, each of which was compared at its measured density, or else at the one with the lowest energy per molecule. For 33 layers the change of work function was off by 0.5 to 0.6 eV (69 to 87%, by the functional), mostly too negative, which is about as poor as guessing one value. Only 8 of those were measured from a clean face, and there rev-vdW-DF2 was off by 0.4 eV (56%). The tilts of 22 were off by 23° (109%), mostly too large. The thicknesses of 13 were off by 18%, and the densities of 18 by 19%, both mostly too small. The energies are unchecked. A second, harder search of 55 random layers found a packing over 0.1 eV lower for 3 of them, by up to 0.3 eV (16%). It moved their changes of work function, which depend strongly on the packing, by about 0.14 eV (12%) on average, and by up to 1.6 eV. Finer k-points moved 16 layers' energies by at most 0.02 eV (0.3% on average). The layer is a perfect crystal with at most three molecules in its cell, on a flat face. So small a cell can space the heads unevenly, which overstates a layer's crowding. A real layer has disordered chains, domains and pinholes, and may rebuild the face, as thiolates do on Cu, Ag and Au by binding adatoms. The search started from the stated form of the head, with acidic protons free to move, so another form may be lower. No barrier to forming the layer, or to its falling apart, was calculated. The energies leave out the entropy that a gas loses on binding, and any solvent, so they don't by themselves say which density forms. ", "face": {"name": "bare Co(0001)", "made": "The slab was cut from the bulk crystal, with 4 atomic layers. The lowest 2 are held at the bulk's places. It keeps the lattice constants of r²SCAN+rVV10, and was relaxed again in each layer's own cell."}, "molecule": {"formula": "C₁₂H₂₆S", "smiles": "SCCCCCCCCCCCC", "R": "dodecyl"}, "equation": "R–SH → RS* + ½ H₂", "notation": "* marks what is on the face, and a negative energy is downhill from the clean face and the gas. A tilt is from the face's normal, and the thickness runs from the clean face's highest atom to each molecule's highest, both other than H, and is averaged over the cell's molecules. The change of work function is that of the vacuum level over the face, against that under the slab. The change of moment is the whole cell's spin less the clean slab's, and is uncertain by about 0.2 μB, a third of a thiolate's.", "layers": [{"molecules_per_nm²": 5.44, "area_per_molecule_Å²": 18.4, "molecules_in_the_cell": 2, "k_points": "5×10, and 4×7 in r²SCAN+rVV10", "energy_of_the_equation_per_molecule_eV": {"rev-vdW-DF2": -2.67, "r²SCAN+rVV10": -2.72, "optB88-vdW": -3.03, "BEEF-vdW": -1.95}, "energy_per_area_in_rev-vdW-DF2_eV_per_nm²": -14.5, "change_of_work_function_eV": {"rev-vdW-DF2": -1.77, "r²SCAN+rVV10": -1.8, "optB88-vdW": -1.72, "BEEF-vdW": -1.56}, "change_of_moment_per_molecule_μB": {"rev-vdW-DF2": -0.4, "r²SCAN+rVV10": 0.1, "optB88-vdW": -0.4, "BEEF-vdW": -0.4}, "work_function_of_the_clean_slab_eV": {"rev-vdW-DF2": 5.23, "r²SCAN+rVV10": 5.12, "optB88-vdW": 5.24, "BEEF-vdW": 5.14}, "tilt_of_each_tail_degrees": [22, 23], "thickness_Å": 16.1, "gauche_bonds_within_the_cell's_tails": 0, "each_molecule's_bonds_to_the_face_Å": ["S–Co 2.20, S–Co 2.22, S–Co 2.40", "S–Co 2.22, S–Co 2.24, S–Co 2.78"], "packings_relaxed_with_the_potential": 80, "DFT's_other_packings_above_it_eV_per_molecule": [0.06, 0.14]}, {"molecules_per_nm²": 4.76, "area_per_molecule_Å²": 21.0, "molecules_in_the_cell": 1, "k_points": "10×10, and 7×7 in r²SCAN+rVV10", "energy_of_the_equation_per_molecule_eV": {"rev-vdW-DF2": -2.64, "r²SCAN+rVV10": -2.65, "optB88-vdW": -2.99, "BEEF-vdW": -1.89}, "energy_per_area_in_rev-vdW-DF2_eV_per_nm²": -12.6, "change_of_work_function_eV": {"rev-vdW-DF2": -1.92, "r²SCAN+rVV10": -1.99, "optB88-vdW": -1.88, "BEEF-vdW": -1.74}, "change_of_moment_per_molecule_μB": {"rev-vdW-DF2": -0.7, "r²SCAN+rVV10": 0.0, "optB88-vdW": -0.7, "BEEF-vdW": -0.5}, "work_function_of_the_clean_slab_eV": {"rev-vdW-DF2": 5.22, "r²SCAN+rVV10": 5.09, "optB88-vdW": 5.24, "BEEF-vdW": 5.13}, "tilt_of_each_tail_degrees": [37], "thickness_Å": 14.2, "gauche_bonds_within_the_cell's_tails": 0, "each_molecule's_bonds_to_the_face_Å": ["S–Co 2.19, S–Co 2.20, S–Co 2.37"], "packings_relaxed_with_the_potential": 58, "DFT's_other_packings_above_it_eV_per_molecule": [0.02, 0.03]}, {"molecules_per_nm²": 3.81, "area_per_molecule_Å²": 26.3, "molecules_in_the_cell": 1, "k_points": "7×10, and 5×7 in r²SCAN+rVV10", "energy_of_the_equation_per_molecule_eV": {"rev-vdW-DF2": -2.66, "r²SCAN+rVV10": -2.7, "optB88-vdW": -2.97, "BEEF-vdW": -1.92}, "energy_per_area_in_rev-vdW-DF2_eV_per_nm²": -10.1, "change_of_work_function_eV": {"rev-vdW-DF2": -1.79, "r²SCAN+rVV10": -1.88, "optB88-vdW": -1.75, "BEEF-vdW": -1.62}, "change_of_moment_per_molecule_μB": {"rev-vdW-DF2": -0.5, "r²SCAN+rVV10": 0.1, "optB88-vdW": -0.5, "BEEF-vdW": -0.4}, "work_function_of_the_clean_slab_eV": {"rev-vdW-DF2": 5.22, "r²SCAN+rVV10": 5.12, "optB88-vdW": 5.23, "BEEF-vdW": 5.14}, "tilt_of_each_tail_degrees": [50], "thickness_Å": 11.8, "gauche_bonds_within_the_cell's_tails": 0, "each_molecule's_bonds_to_the_face_Å": ["S–Co 2.21, S–Co 2.23, S–Co 2.27"], "packings_relaxed_with_the_potential": 57, "DFT's_other_packings_above_it_eV_per_molecule": [0.01, 0.02]}], "between_the_densities": {"molecules_per_nm²_with_the_lowest_energy_per_molecule": {"rev-vdW-DF2": 5.44, "r²SCAN+rVV10": 5.44, "optB88-vdW": 5.44, "BEEF-vdW": 5.44}, "one_density_is_within_0.05_eV_of_the_lowest_in_every_method": true, "energy_of_each_added_molecule_eV": {"from 3.81 to 4.76 per nm²": {"rev-vdW-DF2": -2.6, "r²SCAN+rVV10": -2.4, "optB88-vdW": -3.1, "BEEF-vdW": -1.7}, "from 4.76 to 5.44 per nm²": {"rev-vdW-DF2": -2.8, "r²SCAN+rVV10": -3.2, "optB88-vdW": -3.3, "BEEF-vdW": -2.4}}, "note": "An added molecule's energy is a small difference between two layers, which magnifies their errors several times."}, "structure_of_one_layer": {"molecules_per_nm²": 4.76, "cell_Å": [[2.463, 4.267, 0.0], [-4.927, 0.0, 0.0], [0.0, 0.0, 42.0]], "atoms_Å": ["Co -2.46 1.42 1.00 held", "Co -1.23 0.71 3.00 held", "Co -2.46 1.42 5.02", "Co -1.24 0.73 7.00", "Co 0.00 1.42 1.00 held", "Co -3.69 0.71 3.00 held", "Co -0.00 1.41 5.03", "Co -3.68 0.73 6.97", "Co -1.23 3.56 1.00 held", "Co 0.00 2.84 3.00 held", "Co -1.24 3.56 5.03", "Co -0.00 2.85 6.93", "Co 1.23 3.56 1.00 held", "Co -2.46 2.84 3.00 held", "Co 1.24 3.56 5.04", "Co -2.47 2.82 7.01", "S -0.12 -0.08 8.72", "C -1.17 -0.46 10.22", "C -0.73 -1.74 10.90", "C -1.47 -1.96 12.22", "C -1.10 -3.28 12.90", "C -1.78 -3.47 14.26", "C -1.42 -4.78 14.94", "C -2.09 -4.96 16.31", "C -1.72 -6.27 17.01", "C -2.38 -6.42 18.38", "C -2.01 -7.72 19.09", "C -2.67 -7.86 20.47", "C -2.28 -9.14 21.20", "H -2.22 -0.51 9.87", "H -1.06 0.42 10.88", "H 0.36 -1.70 11.09", "H -0.90 -2.59 10.21", "H -1.25 -1.12 12.91", "H -2.56 -1.93 12.05", "H -1.36 -4.12 12.23", "H -0.00 -3.33 13.04", "H -1.52 -2.63 14.92", "H -2.88 -3.42 14.13", "H -0.32 -4.84 15.07", "H -1.69 -5.63 14.29", "H -3.19 -4.90 16.19", "H -1.81 -4.11 16.96", "H -2.00 -7.12 16.36", "H -0.62 -6.32 17.12", "H -3.48 -6.37 18.26", "H -2.11 -5.56 19.01", "H -0.91 -7.77 19.20", "H -2.29 -8.58 18.46", "H -3.77 -7.81 20.35", "H -2.40 -6.98 21.09", "H -1.19 -9.18 21.37", "H -2.55 -10.03 20.61", "H -2.77 -9.22 22.18"]}, "run_times": ["rev-vdW-DF2 relaxation of a molecule in VASP, with the learned potential PET-MAD-S choosing the steps, 2 runs (39 atoms): 254 to 431 s each on 32 vCPUs (AMD EPYC).", "single points of a molecule in VASP, in rev-vdW-DF2, optB88-vdW, BEEF-vdW (39 atoms): 370 s on 32 vCPUs (AMD EPYC).", "single points of a molecule in VASP, in r²SCAN+rVV10 (39 atoms): 375 s on 32 vCPUs (AMD EPYC).", "rev-vdW-DF2 relaxation of a molecule in VASP, with the learned potential PET-MAD-S choosing the steps (2 atoms): 160 s on 8 vCPUs (AMD EPYC).", "single points of a molecule in VASP, in rev-vdW-DF2, optB88-vdW, BEEF-vdW (2 atoms): 206 s on 8 vCPUs (AMD EPYC).", "single points of a molecule in VASP, in r²SCAN+rVV10 (2 atoms): 183 s on 8 vCPUs (AMD EPYC).", "search over packings with the learned potential PET-MAD-S and D3 (104 atoms): 493 s on 32 vCPUs (AMD EPYC).", "rev-vdW-DF2 relaxation in VASP, with the learned potential PET-MAD-S choosing the steps, 13 runs (54 to 104 atoms): 4,047 to 39,041 s each on 32 vCPUs (AMD EPYC, Intel Xeon).", "rev-vdW-DF2 relaxation in VASP, with the learned potential PET-MAD-S choosing the steps, 7 runs (16 to 28 atoms): 1,589 to 7,945 s each on 16 vCPUs (AMD EPYC).", "single points in VASP, in rev-vdW-DF2, optB88-vdW, BEEF-vdW, with spin, 8 runs (16 to 104 atoms): 2,452 to 8,897 s each on 32 vCPUs (AMD EPYC, Intel Xeon).", "single points in VASP, in r²SCAN+rVV10, with spin, 6 runs (16 to 104 atoms): 5,412 to 17,550 s each on 32 vCPUs (AMD EPYC, Intel Xeon).", "search over packings with the learned potential PET-MAD-S and D3, 2 runs (54 to 58 atoms): 233 to 327 s each on 16 vCPUs (AMD EPYC)."]}